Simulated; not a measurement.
{"formula": "ScRhGa4", "space_group": "Cmcm", "property": "plasma frequency and Fermi velocity", "method": {"name": "r²SCAN", "program": "The DFT code and BoltzTraP2 26.3.1", "known_error": "In our tests on 28 metals, its plasma frequencies missed the measured ones by 13% in the median and were mostly too high, most of all in the magnets Fe and FeSn, at 1.7 and 2.6 times the measured."}, "notes": ["BoltzTraP2 interpolated the bands from 452 irreducible k-points. The sums over the Fermi surface are at 300 K, without spin–orbit coupling. The plasma frequency is Drude's, unscreened. All electrons are taken to have one mean free path λ, which isn't calculated. Correlations that make electrons heavier are left out."], "structure": {"cell": {"a": 4.134, "b": 15.051, "c": 6.459}, "sites": [["Sc", "4c", 0, 0.3729, 0.25], ["Rh", "4c", 0, 0.7193, 0.25], ["Ga", "4a", 0, 0, 0], ["Ga", "4c", 0, 0.5581, 0.25], ["Ga", "8f", 0, 0.1773, 0.0453]], "relaxed_in": "r²SCAN", "starting_structure": "a guess, made by putting other elements into a known structure and scaling its cell"}, "values": {"plasma_frequency_eV": 4.68, "rms_fermi_velocity_1e5_m_per_s": 6.81, "resistivity_times_mean_free_path_1e-16_ohm_m2": 16.1, "lowest_plasma_frequency_eV": 3.33, "highest_plasma_frequency_eV": 5.82, "resistivity_times_mean_free_path_along_best_axis_1e-16_ohm_m2": 10.4, "resistivity_times_mean_free_path_along_worst_axis_1e-16_ohm_m2": 29.1}, "ground_state": {"method": "r²SCAN", "program": "dft", "energy_above_hull_meV_per_atom": 73, "magnetic_order": "none"}, "notes_on_the_results": {"notes": ["The plasma frequency is 5.82 eV along a, 4.56 along c and 3.33 along b, with a root mean square of 4.68. On their own k-mesh, these sums have 0.30 states per eV and atom at the Fermi level.", "The resistivity times λ is 10.4 × 10⁻¹⁶ Ω m² along a, 17.8 along c and 29.1 along b, with a harmonic mean of 16.1."]}, "run_times": {"this_property": ["r²SCAN single point with band energies, 5 runs (12 atoms, 240 k-points): from 8 s (bands at 201 k-points) to 16 s (bands at 452 k-points) on 16 vCPUs, summing to 56 s.", "BoltzTraP2, band interpolation and Boltzmann transport, 3 runs (12 atoms, 6 bands): from 7 s (80 irreducible k-points) to 9 s (201 irreducible k-points) on 4 vCPUs (AMD EPYC), summing to 24 s.", "Together these used 17 vCPU-minutes."]}}